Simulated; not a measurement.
{"formula": "Al4As2O9", "space_group": "Pbam", "property": "dielectric response", "method": {"name": "r²SCAN perturbation theory, at 0 K", "program": "dft", "known_error": "In our tests against measurements, in r²SCAN, electronic permittivities of main-group and closed-shell compounds were typically 4% too high (65 crystals), and static ones under 20 were 4% off (85, mostly measured at room temperature)."}, "notes": ["The indices and the reflectance, at normal incidence, hold well below the gap and above the vibrations, and the polarisability is by Clausius and Mossotti's relation. A single permittivity is a mean over directions, and the single index and the reflectance follow from the mean electronic permittivity. The principal indices are listed lowest first, and the birefringence is their spread.", "Tensors have x along a and y in the plane of a and b, and a Born tensor is that of the atom at its site's listed position, with a row for each direction of the field. An element's sites are numbered in the structure's order.", "The listed frequencies are harmonic, at Γ and transverse, with each degenerate set given once. Stability away from Γ wasn't calculated.", "The remaining notes are on the crystal's structure and ground state.", "The gap in r²SCAN is typically 20 to 30% too narrow, by our tests."], "structure": {"cell": {"a": 7.679, "b": 7.884, "c": 5.58}, "sites": [["Al", "4e", 0, 0, 0.2423], ["Al", "4g", 0.1519, 0.3413, 0], ["As", "4h", 0.1951, 0.6901, 0.5], ["O", "2c", 0, 0.5, 0], ["O", "4g", 0.1286, 0.9046, 0], ["O", "4h", 0.1385, 0.9143, 0.5], ["O", "8i", 0.1438, 0.2037, 0.2607]], "relaxed_in": "r²SCAN", "starting_structure": "a guess, made by putting other elements into another crystal's structure, and relaxing or resizing it with learned potentials"}, "values": {"static_permittivity": 8.62, "electronic_permittivity": 3.36, "ionic_permittivity": 5.26, "refractive_index": 1.83, "principal_refractive_indices": [1.817, 1.827, 1.858], "birefringence": 0.041, "reflectance_below_the_gap": 0.087, "electronic_polarisability_Å3_per_formula_unit": 17.8, "static_permittivity_tensor": [[8.14, 0, 0], [0, 9.52, 0], [0, 0, 8.19]], "electronic_permittivity_tensor": [[3.3, 0, 0], [0, 3.45, 0], [0, 0, 3.34]], "born_charges_e": [{"site": "Al1", "mean": 3.03, "tensor": [[3.07, 0.21, 0], [-0.09, 2.97, 0], [0, 0, 3.07]]}, {"site": "Al2", "mean": 2.91, "tensor": [[2.79, -0.17, 0], [-0.03, 2.77, 0], [0, 0, 3.18]]}, {"site": "As", "mean": 3.08, "tensor": [[2.89, -0.73, 0], [-0.95, 3.58, 0], [0, 0, 2.79]]}, {"site": "O1", "mean": -1.95, "tensor": [[-2.09, 0.6, 0], [0.5, -2.08, 0], [0, 0, -1.69]]}, {"site": "O2", "mean": -1.96, "tensor": [[-2.15, 0.17, 0], [0.28, -1.61, 0], [0, 0, -2.13]]}, {"site": "O3", "mean": -2.18, "tensor": [[-1.69, 0.64, 0], [0.16, -3.43, 0], [0, 0, -1.4]]}, {"site": "O4", "mean": -1.96, "tensor": [[-1.93, -0.06, -0.56], [-0.32, -1.62, 0.16], [-0.8, 0.36, -2.33]]}], "infrared_active_frequencies_cm-1": [149, 158, 176, 182, 202, 232, 239, 244, 256, 285, 301, 307, 313, 356, 404, 422, 424, 433, 476, 477, 508, 520, 522, 552, 557, 615, 647, 653, 667, 681, 757, 776, 793, 799, 998, 1002], "permittivity_that_each_adds": [0.08, 0.0, 0.07, 0.0, 0.21, 0.43, 0.11, 0.16, 0.02, 0.01, 0.06, 0.02, 0.07, 0.36, 0.43, 0.18, 0.19, 0.07, 0.92, 0.23, 0.02, 0.05, 0.06, 0.54, 0.12, 0.09, 0.02, 0.26, 0.15, 0.01, 0.07, 0.01, 0.16, 0.01, 0.04, 0.03], "other_optical_frequencies_cm-1": [134, 138, 140, 142, 171, 208, 214, 216, 221, 224, 257, 267, 270, 287, 303, 313, 331, 340, 355, 365, 380, 390, 392, 404, 423, 429, 463, 469, 477, 514, 522, 535, 537, 543, 555, 588, 607, 618, 619, 626, 642, 659, 663, 677, 682, 695, 712, 786, 823, 878, 908], "highest_polar_longitudinal_frequency_cm-1": 1028}, "ground_state": {"method": "r²SCAN", "program": "dft", "energy_above_hull_meV_per_atom": 0, "magnetic_order": "none"}, "notes_on_the_results": {"notes": ["Of the 5.26 that the ions add to the mean permittivity, 0.92 comes from the vibration at 476 cm⁻¹ (kinetic energy 57% O and 38% Al), 0.54 from that at 552 cm⁻¹ (59% O and 38% Al) and 0.43 from that at 232 cm⁻¹ (53% O and 39% As). The lowest vibration that adds 0.1 or more is at 202 cm⁻¹ (54% As, 31% O and 14% Al), and adds 0.21. The polar vibrations' mean frequency, weighted by what each adds and taken over inverse squares, is 362 cm⁻¹. That leaves out those under 176 cm⁻¹, which together add only 0.08.", "The lowest optical vibration's kinetic energy is 52% As, 34% O and 15% Al, and the highest one's 78% O and 22% Al.", "The structure's symmetry forbids piezoelectricity."]}, "run_times": {"this_property": ["r²SCAN DFPT Γ-point phonons, permittivity and Born charges with their ground state (30 atoms, 24 k-points, further k-points of its own for the field's response): 57 s on 16 vCPUs (AMD EPYC)."]}}